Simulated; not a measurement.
{"material": "Fdd2 Ag₂O₃(110) on Pnnm CaBr₂(100)", "family": "junctions of semiconductors and insulators", "design": {"substrate": "CaBr2", "film": "Ag2O3", "fit": 1}, "method": "One abrupt interface between two stoichiometric slabs in vacuum, at 0 K, with the film strained to the substrate. Indices are on the axes of each space group's standard setting. Each crystal was relaxed beforehand in r²SCAN+rVV10 in VASP. The learned potential PET-MAD ranked its faces and endings, and with D3 chose the arrangement, and but for magnetic metals and some other magnets set the film's thinning and inner displacements and each slab's far face, which DFT holds as they are. r²SCAN+rVV10 in our DFT code (PAW, 480 eV, dipole correction) relaxed up to 6 Å on each side of the interface, and the same atoms of each slab alone, for up to three pairs of endings. The values are those of the pair with the highest work of separation less the cost of its two cuts, which is the potential's less what the bare slabs gain in DFT. Band edges are those of the unstrained bulk crystals in HSE06, plus any spin–orbit shift from r²SCAN in VASP, lined up by the atoms' potentials in each slab's middle, and followed to the interface along any field there.", "check_against_measurements": {"summary": "The valence offsets were compared with published measurements on 103 pairs, whatever face was measured, and the conduction offsets on 40, many of them derived from measured gaps. They were 0.91 and 0.93 eV off (root mean square). Half of the valence offsets were within 0.38 eV, but 19 missed by over 1 eV, and the worst by 3.9 eV. Sorted afterwards, those with a face that is said to be made neutral by a partly filled plane, or with a warning of a field, did no better than predicting no change, and those with a gap of over 6 eV were about 1.2 eV off. The work and the dipole are unchecked. About a fifth of the library was added after this comparison: most of its magnets, ordered alloys and semimetals, every crystal of over 24 atoms, and those with Pr, Nd or a noble gas.", "properties": {"valence offset": {"bar": "missed, with a mean error in a change of 0.92 eV, against a bar of 0.35 and 1.76 for predicting no change", "least_change_taken_as_resolved": "0.95 eV"}, "conduction offset": {"bar": "missed, with a mean error in a change of 0.70 eV, against a bar of 0.35 and 1.42 for predicting no change", "least_change_taken_as_resolved": "0.95 eV"}}}, "known_limit": "Our DFT code often warns that a k-mesh, which is shifted off Γ, lacks the crystal's symmetry. For 107 bulk crystals with that warning, the HSE06 gaps were within 0.1 eV of VASP's. Its effect on the slabs is untested.", "warnings": ["Nothing tests how far the two crystals would react in time, or whether this interface could be grown. Other faces, endings or oxygen contents can give very different values."], "caution": "Some of these results are doubtful; see the notes after them.", "substrate": {"formula": "CaBr2", "space_group": "Pnnm", "lattice_lengths_A": [6.596, 6.896, 4.333], "face": "(100)", "cells_in_the_ending": 1, "outer_planes_before_relaxing": "Br, Ca at 1.5 Å, Br at 3.0 Å", "on_the_relaxed_bare_face": "each element's outermost atom lies at a depth of 0.0 Å for Br and 1.7 Å for Ca", "hse06_gap_eV": 5.89, "r2scan_rvv10_gap_without_spin_orbit_coupling_eV": 5.06, "spin_orbit_coupling_included": true, "bare_ionisation_energy_eV": 8.55, "bare_electron_affinity_eV": 2.66}, "film": {"formula": "Ag2O3", "space_group": "Fdd2", "lattice_lengths_A": [10.478, 12.9, 3.621], "face": "(110)", "cells_in_the_ending": 1, "outer_planes_before_relaxing": "O, Ag at 0.7 Å, AgO₂ at 1.4 Å, AgO₂ at 2.7 Å (the cut goes through a plane of O₂, and leaves it partly filled, with O)", "on_the_relaxed_bare_face": "each element's outermost atom lies at a depth of 0.0 Å for O and 0.6 Å for Ag", "note": "The lattice lengths are the unstrained crystal's, and the bare levels the strained film's.", "hse06_gap_eV": 1.7, "r2scan_rvv10_gap_without_spin_orbit_coupling_eV": 0.71, "spin_orbit_coupling_included": true, "bare_ionisation_energy_eV": 7.74, "bare_electron_affinity_eV": 6.04}, "fit": "2 cells of Ag₂O₃(110) on 2 of CaBr₂(100), with [001] along [010], in 59.8 Å² and 156 atoms; the film is strained by +4.3% and −4.8% in the plane and +0.0% along its normal", "values": {"valence_offset_eV": 0.28, "conduction_offset_eV": -3.9, "work_of_separation_J_per_m2": 1.3, "shortest_distance_across_A": 1.89, "interface_dipole_eV": -0.52, "alignment": "straddling (type I), with the lower conduction edge in Ag₂O₃ and the higher valence edge in Ag₂O₃"}, "standard_errors": {}, "definitions": {"valence_offset_eV": "The film's valence edge less the substrate's.", "conduction_offset_eV": "The film's conduction edge less the substrate's.", "work_of_separation_J_per_m2": "The energy to part the interface into two relaxed slabs, with the film still strained.", "shortest_distance_across_A": "The shortest distance between an atom of the substrate and one of the film.", "interface_dipole_eV": "How far joining raises the film's levels against the substrate's, from where a common vacuum level puts them."}, "search": ["the learned potential PET-MAD, with D3's dispersion, relaxed 32 placings, and has a work of separation of 1.37 J/m² for this one", "CaBr₂ ends, before relaxing and in one cell of its face, in Br, Ca at 1.5 Å, Br at 3.0 Å", "Ag₂O₃ ends, before relaxing and in one cell of its face, in O, Ag at 0.7 Å, AgO₂ at 1.4 Å, AgO₂ at 2.7 Å (the cut goes through a plane of O₂, and leaves it partly filled, with O)"], "other_endings": [], "bonding": "shortest distance across 1.89 Å (O–Br, the film's atom first); contacts within 1.17 times their covalent radii and 0.7 Å of both atoms' shortest: O–Br 1.7 per nm² at 1.89 Å, O–Ca 10.0 per nm² at 2.19–2.81 Å, Ag–Br 6.7 per nm² at 2.53–2.81 Å", "structure": {"cell_A": [[0.0, 6.896, 0.0], [-8.666, 0.0, 0.0], [0.0, 0.0, 57.6]], "symbols": "Br Ca Br Br Ca Br Br Ca Br Br Ca Br Br Ca Br Br Ca Br Br Ca Br Br Ca Br Br Ca Br Br Ca Br Br Ca Br Br Ca Br O Ag O Ag O O Ag O Ag O O Ag O Ag O O Ag O Ag O O Ag O Ag O O Ag O Ag O O Ag O Ag O O Ag O Ag O O Ag O Ag O O Ag O Ag O O Ag O Ag O O Ag O Ag O O Ag O Ag O O Ag O Ag O O Ag O Ag O O Ag O Ag O O Ag O Ag O O Ag O Ag O O Ag O Ag O O Ag O Ag O O Ag O Ag O O Ag O Ag O O Ag O Ag O O Ag O Ag O", "substrate_atoms": 36, "positions_from_the_learned_potential_A": [[-4.33, 2.9, 6.54], [-2.17, 3.38, 8.26], [-4.33, 4.47, 9.9], [-2.17, 0.95, 9.82], [-4.33, 6.87, 11.49], [-2.17, 5.7, 12.98], [-4.33, 2.25, 13.31], [-2.17, 3.45, 14.8], [-4.33, 4.65, 16.28], [-2.17, 1.2, 16.61], [-4.33, 0.0, 18.09], [-2.17, 5.7, 19.58], [-4.33, 2.25, 19.91], [-2.16, 3.46, 21.48], [-4.37, 4.99, 22.51], [-2.08, 1.17, 23.17], [-3.82, 6.32, 25.06], [-1.52, 4.53, 24.74], [-0.0, 2.9, 6.54], [-6.5, 3.38, 8.26], [-0.0, 4.47, 9.9], [-6.5, 0.95, 9.82], [-0.0, 6.87, 11.49], [-6.5, 5.7, 12.98], [0.0, 2.25, 13.31], [-6.5, 3.45, 14.8], [0.0, 4.65, 16.28], [-6.5, 1.2, 16.61], [0.0, 0.0, 18.09], [-6.5, 5.7, 19.58], [0.0, 2.25, 19.91], [-6.5, 3.44, 21.48], [-8.62, 5.05, 22.45], [-6.59, 2.55, 24.42], [-0.63, 1.65, 25.77], [-6.8, 6.17, 25.32], [-5.1, 5.6, 51.06], [-5.4, 0.44, 50.1], [-2.14, 0.31, 49.35], [-0.19, 0.05, 49.05], [-6.92, 6.28, 49.1], [-4.8, 1.28, 48.27], [-2.81, 1.63, 48.02], [-0.82, 5.35, 47.75], [-6.12, 5.93, 47.29], [-7.56, 0.19, 46.56], [-3.26, 6.34, 46.55], [-0.28, 5.86, 45.87], [-5.59, 5.41, 45.37], [-3.6, 1.62, 45.09], [-1.61, 1.12, 45.03], [-8.25, 6.29, 44.01], [-6.23, 6.76, 43.95], [-4.25, 0.24, 43.7], [-0.89, 0.74, 43.18], [-2.3, 5.37, 42.48], [-6.62, 1.12, 42.49], [-3.7, 0.7, 41.8], [-0.39, 0.24, 41.29], [-7.05, 6.79, 41.02], [-5.05, 6.29, 40.96], [-3.03, 1.11, 39.95], [-1.01, 1.59, 39.88], [-7.69, 5.41, 39.63], [-4.33, 5.92, 39.12], [-5.74, 0.2, 38.41], [-1.4, 6.3, 38.42], [-7.15, 5.87, 37.74], [-3.83, 5.41, 37.22], [-1.83, 1.62, 36.95], [-8.5, 1.12, 36.9], [-6.47, 6.29, 35.88], [-4.46, 6.76, 35.81], [-2.47, 0.24, 35.56], [-7.78, 0.74, 35.05], [-0.52, 5.37, 34.34], [-4.84, 1.12, 34.35], [-1.92, 0.7, 33.67], [-7.27, 0.24, 33.15], [-5.27, 6.79, 32.88], [-3.28, 6.29, 32.83], [-1.23, 1.1, 31.82], [-7.9, 1.64, 31.8], [-5.91, 5.46, 31.42], [-2.55, 5.85, 30.98], [-3.92, 0.16, 30.23], [-8.3, 6.24, 30.21], [-5.34, 5.91, 29.47], [-1.98, 5.25, 29.12], [-8.65, 1.54, 28.96], [-6.68, 1.23, 28.73], [-4.43, 6.2, 27.65], [-2.46, 6.69, 27.76], [-0.5, 0.22, 27.52], [-5.64, 1.12, 26.75], [-2.74, 0.96, 26.2], [-5.1, 2.15, 51.06], [-5.4, 3.88, 50.1], [-2.14, 3.76, 49.35], [-0.19, 3.5, 49.05], [-6.92, 2.83, 49.1], [-4.8, 4.72, 48.27], [-2.81, 5.08, 48.02], [-0.82, 1.91, 47.75], [-6.12, 2.48, 47.29], [-7.56, 3.64, 46.56], [-3.26, 2.89, 46.55], [-0.28, 2.41, 45.87], [-5.59, 1.97, 45.37], [-3.6, 5.07, 45.09], [-1.61, 4.57, 45.03], [-8.25, 2.84, 44.01], [-6.23, 3.31, 43.95], [-4.25, 3.68, 43.7], [-0.89, 4.19, 43.18], [-2.3, 1.92, 42.48], [-6.62, 4.57, 42.49], [-3.7, 4.15, 41.8], [-0.39, 3.69, 41.29], [-7.05, 3.34, 41.02], [-5.05, 2.84, 40.96], [-3.03, 4.56, 39.95], [-1.01, 5.04, 39.88], [-7.69, 1.96, 39.63], [-4.33, 2.47, 39.12], [-5.74, 3.65, 38.41], [-1.4, 2.85, 38.42], [-7.15, 2.43, 37.74], [-3.83, 1.96, 37.22], [-1.83, 5.07, 36.95], [-8.5, 4.57, 36.9], [-6.47, 2.84, 35.88], [-4.46, 3.31, 35.81], [-2.47, 3.68, 35.56], [-7.78, 4.19, 35.05], [-0.52, 1.92, 34.34], [-4.84, 4.57, 34.35], [-1.92, 4.15, 33.67], [-7.27, 3.69, 33.15], [-5.27, 3.34, 32.88], [-3.28, 2.84, 32.83], [-1.22, 4.55, 31.83], [-7.88, 5.06, 31.73], [-5.91, 1.97, 31.5], [-2.57, 2.43, 30.99], [-3.94, 3.66, 30.3], [-8.28, 2.9, 30.35], [-5.38, 2.49, 29.61], [-2.01, 1.92, 29.12], [-8.65, 4.91, 28.79], [-6.67, 4.63, 28.6], [-4.57, 2.8, 27.76], [-2.57, 3.23, 27.66], [-0.58, 3.46, 27.38], [-5.9, 4.13, 26.62], [-2.94, 4.37, 25.98]], "relaxed_positions_A": [[-4.33, 2.9, 6.54], [-2.17, 3.38, 8.26], [-4.33, 4.47, 9.9], [-2.17, 0.95, 9.82], [-4.33, 6.87, 11.49], [-2.17, 5.7, 12.98], [-4.33, 2.25, 13.31], [-2.17, 3.45, 14.8], [-4.33, 4.65, 16.28], [-2.17, 1.2, 16.61], [-4.33, 0.0, 18.09], [-2.17, 5.7, 19.58], [-4.33, 2.25, 19.91], [-2.15, 3.46, 21.43], [-4.4, 4.93, 22.53], [-2.03, 1.17, 23.15], [-3.78, 6.36, 24.95], [-1.55, 4.54, 24.77], [-0.0, 2.9, 6.54], [-6.5, 3.38, 8.26], [-0.0, 4.47, 9.9], [-6.5, 0.95, 9.82], [-0.0, 6.87, 11.49], [-6.5, 5.7, 12.98], [0.0, 2.25, 13.31], [-6.5, 3.45, 14.8], [0.0, 4.65, 16.28], [-6.5, 1.2, 16.61], [0.0, 0.0, 18.09], [-6.5, 5.7, 19.58], [0.0, 2.25, 19.91], [-6.5, 3.43, 21.38], [-8.58, 4.98, 22.51], [-6.55, 2.54, 24.58], [-0.72, 1.72, 25.78], [-6.78, 6.14, 25.44], [-5.07, 5.63, 51.08], [-5.37, 0.46, 50.12], [-2.11, 0.34, 49.38], [-0.16, 0.07, 49.08], [-6.9, 6.31, 49.13], [-4.78, 1.3, 48.3], [-2.79, 1.66, 48.05], [-0.79, 5.38, 47.78], [-6.1, 5.95, 47.32], [-7.53, 0.21, 46.59], [-3.24, 6.36, 46.58], [-0.25, 5.89, 45.9], [-5.57, 5.44, 45.4], [-3.58, 1.65, 45.11], [-1.58, 1.14, 45.06], [-8.22, 6.31, 44.04], [-6.21, 6.79, 43.98], [-4.22, 0.26, 43.73], [-0.86, 0.77, 43.21], [-2.27, 5.4, 42.51], [-6.6, 1.15, 42.52], [-3.68, 0.73, 41.83], [-0.36, 0.26, 41.32], [-7.02, 6.82, 41.05], [-5.03, 6.32, 40.99], [-3.0, 1.14, 39.98], [-0.99, 1.62, 39.91], [-7.67, 5.43, 39.66], [-4.3, 5.94, 39.15], [-5.71, 0.22, 38.44], [-1.37, 6.32, 38.45], [-7.12, 5.9, 37.76], [-3.8, 5.44, 37.25], [-1.8, 1.65, 36.98], [-8.47, 1.14, 36.93], [-6.45, 6.31, 35.91], [-4.43, 6.79, 35.84], [-2.44, 0.26, 35.59], [-7.75, 0.77, 35.08], [-0.49, 5.4, 34.37], [-4.82, 1.15, 34.38], [-1.9, 0.73, 33.7], [-7.25, 0.26, 33.18], [-5.25, 6.82, 32.91], [-3.25, 6.32, 32.86], [-1.21, 1.14, 31.85], [-7.87, 1.63, 31.82], [-5.89, 5.5, 31.44], [-2.55, 5.87, 31.01], [-3.93, 0.16, 30.26], [-8.29, 6.24, 30.23], [-5.33, 5.9, 29.51], [-1.99, 5.31, 29.14], [-8.67, 1.56, 28.97], [-6.71, 1.25, 28.74], [-4.45, 6.19, 27.68], [-2.47, 6.7, 27.75], [-0.52, 0.29, 27.5], [-5.55, 1.1, 26.78], [-2.82, 0.99, 26.2], [-5.07, 2.18, 51.08], [-5.37, 3.91, 50.12], [-2.11, 3.79, 49.38], [-0.16, 3.52, 49.08], [-6.9, 2.86, 49.13], [-4.78, 4.75, 48.3], [-2.79, 5.1, 48.05], [-0.79, 1.93, 47.78], [-6.1, 2.51, 47.32], [-7.53, 3.66, 46.59], [-3.24, 2.92, 46.58], [-0.25, 2.44, 45.9], [-5.57, 1.99, 45.4], [-3.58, 5.09, 45.11], [-1.58, 4.59, 45.06], [-8.22, 2.86, 44.04], [-6.21, 3.34, 43.98], [-4.22, 3.71, 43.73], [-0.86, 4.22, 43.21], [-2.27, 1.95, 42.51], [-6.6, 4.6, 42.52], [-3.68, 4.18, 41.83], [-0.36, 3.71, 41.32], [-7.02, 3.37, 41.05], [-5.03, 2.87, 40.99], [-3.0, 4.59, 39.98], [-0.99, 5.06, 39.91], [-7.67, 1.99, 39.66], [-4.3, 2.49, 39.15], [-5.71, 3.67, 38.44], [-1.37, 2.87, 38.45], [-7.12, 2.45, 37.76], [-3.8, 1.99, 37.25], [-1.8, 5.09, 36.98], [-8.47, 4.59, 36.93], [-6.45, 2.86, 35.91], [-4.43, 3.34, 35.84], [-2.44, 3.71, 35.59], [-7.75, 4.22, 35.08], [-0.49, 1.95, 34.37], [-4.82, 4.6, 34.38], [-1.9, 4.18, 33.7], [-7.25, 3.71, 33.18], [-5.25, 3.37, 32.91], [-3.25, 2.87, 32.86], [-1.21, 4.59, 31.86], [-7.86, 5.07, 31.75], [-5.89, 2.01, 31.53], [-2.57, 2.44, 31.02], [-3.95, 3.63, 30.3], [-8.29, 2.87, 30.37], [-5.38, 2.47, 29.64], [-2.02, 1.95, 29.15], [-8.68, 4.93, 28.82], [-6.67, 4.63, 28.66], [-4.62, 2.8, 27.77], [-2.6, 3.26, 27.7], [-0.64, 3.56, 27.39], [-5.84, 4.18, 26.72], [-3.0, 4.39, 25.98]], "largest_force_eV_per_A": 0.036}, "notes_on_the_results": {"warnings": ["Alone, the slab of Ag₂O₃ has states deep in its gap, as a face that isn't fully reconstructed does. Its bare levels, the dipole and the work may therefore be far from a real surface's, and so may the line-up where the crystals hardly bond.", "The joined cell has next to no gap in r²SCAN, so the offsets depend on how the states there are filled.", "The joined cell has rearranged, moving an atom of Ca in CaBr₂ by 2.2 Å, and another search could end elsewhere."]}, "run_times": ["structure search with the learned potential PET-MAD and D3 (156 atoms): 350 s on 16 vCPUs (AMD EPYC).", "r²SCAN+rVV10 potentials and edges of a bulk crystal in our DFT code, 2 runs (6 to 10 atoms): 4 to 10 s each on 16 vCPUs (AMD EPYC, Intel Xeon).", "HSE06 band edges of a bulk crystal in our DFT code, 2 runs (6 to 10 atoms): 7 to 29 s each on 16 vCPUs (AMD EPYC, Intel Xeon).", "r²SCAN+rVV10 relaxation of a slab in our DFT code, 3 runs (36 to 156 atoms): 31 to 417 s each on 16 vCPUs (AMD EPYC, Intel Xeon).", "r²SCAN+rVV10 single point of a slab in our DFT code, 3 runs (36 to 156 atoms): 33 to 353 s each on 16 vCPUs (AMD EPYC)."]}